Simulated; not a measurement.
{"series": "Tensile strength of the Σ5 (310)[001] symmetric tilt boundary of Ni (fcc) with guests, at 5.2 atoms per nm²", "what_changes": "the guest", "about": "These values are gathered from the members' own records, and the series may have further members that aren't given here. A pair of members is compared in the methods that have both. The methods disagree on it if two put it in opposite orders, each by more than any stated margin, and it's otherwise too close to tell if one is within that margin. Signs are counted likewise. A percentage is null where the mean size is within the margin. Agreement between methods doesn't show that they're right.", "quantities": [{"quantity": "the ideal tensile strength, in GPa", "methods_and_checks": ["Plane-wave PAW DFT in VASP 6.6.1 (our patched build, which its runs name), at 0 K, without vibrations or spin–orbit coupling. A periodic bicrystal is stretched along its boundaries' normal, with its width held at the bulk's and no shear strain, and its atoms are relaxed at each step. The strength is the highest normal stress on that path. r²SCAN, PBEsol and RPBE each have a path of their own, on their own lattice and with their own random shaking. The cell is too small for a crack or a dislocation to start locally, so this is an ideal strength, far above a real one. In our tests, other shaking and a finer k-mesh changed 15 strengths of six boundaries by a median 2%, but one by over 10% (Cu with Bi), and moved Cu's stresses before the peak by up to 9% of its strength, and Al's by about 5%. Merely rerunning an Ir boundary that rearranges changed its strength by up to 12%. Doubling the cell's narrow side lowered the strength of Mo's Σ5 (310) by 11%, and made the Σ3 (111) of Mo and W give way sooner too, but didn't change that of NiAl's Σ5 (310). A second code, our DFT code, with the unstretched cell's height and shear relaxed, gave seven r²SCAN strengths from 5% lower to 0.5% higher. This sort passed its lab check, of the sign of a guest's effect in metals, but with no margin. By the median of two or three boundaries, r²SCAN had the right sign for 36 of 37 pairs of guest and metal that mechanical tests find embrittled, and for 4 of 6 that they find strengthened. Three of those six changes are within 2% of zero, and it wrongly has Th weaken Ir by about 30%. Two more pairs had too few values. Most of the measurements are loose, and the strengths' sizes are unchecked."], "members": [{"member": "H as an interstitial"}, {"member": "Li in place of Ni"}, {"member": "B as an interstitial"}, {"member": "S in place of Ni"}, {"member": "Se in place of Ni"}, {"member": "Sn in place of Ni"}, {"member": "Sb in place of Ni"}, {"member": "Te in place of Ni"}, {"member": "Tl in place of Ni"}, {"member": "Pb in place of Ni"}, {"member": "Bi in place of Ni"}]}, {"quantity": "its change from that of the clean boundary, in per cent", "methods_and_checks": ["Plane-wave PAW DFT in VASP 6.6.1 (our patched build, which its runs name), at 0 K, without vibrations or spin–orbit coupling. A periodic bicrystal is stretched along its boundaries' normal, with its width held at the bulk's and no shear strain, and its atoms are relaxed at each step. The strength is the highest normal stress on that path. r²SCAN, PBEsol and RPBE each have a path of their own, on their own lattice and with their own random shaking. The cell is too small for a crack or a dislocation to start locally, so this is an ideal strength, far above a real one. In our tests, other shaking and a finer k-mesh changed 15 strengths of six boundaries by a median 2%, but one by over 10% (Cu with Bi), and moved Cu's stresses before the peak by up to 9% of its strength, and Al's by about 5%. Merely rerunning an Ir boundary that rearranges changed its strength by up to 12%. Doubling the cell's narrow side lowered the strength of Mo's Σ5 (310) by 11%, and made the Σ3 (111) of Mo and W give way sooner too, but didn't change that of NiAl's Σ5 (310). A second code, our DFT code, with the unstretched cell's height and shear relaxed, gave seven r²SCAN strengths from 5% lower to 0.5% higher. This sort passed its lab check, of the sign of a guest's effect in metals, but with no margin. By the median of two or three boundaries, r²SCAN had the right sign for 36 of 37 pairs of guest and metal that mechanical tests find embrittled, and for 4 of 6 that they find strengthened. Three of those six changes are within 2% of zero, and it wrongly has Th weaken Ir by about 30%. Two more pairs had too few values. Most of the measurements are loose, and the strengths' sizes are unchecked."], "members": [{"member": "H as an interstitial"}, {"member": "Li in place of Ni"}, {"member": "B as an interstitial"}, {"member": "S in place of Ni"}, {"member": "Se in place of Ni"}, {"member": "Sn in place of Ni"}, {"member": "Sb in place of Ni"}, {"member": "Te in place of Ni"}, {"member": "Tl in place of Ni"}, {"member": "Pb in place of Ni"}, {"member": "Bi in place of Ni"}]}]}